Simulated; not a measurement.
{"series": "Pairs of a vacancy of O with a defect on a site of O in polar Hf0.5Zr0.5O2 with its cations ordered, at the charge -2", "what_changes": "the partner", "about": "These values are gathered from the members' own records, and the series may have further members that aren't given here. A pair of members is compared in the methods that have both. The methods disagree on it if two put it in opposite orders, each by more than any stated margin, and it's otherwise too close to tell if one is within that margin. Signs are counted likewise. A percentage is null where the mean size is within the margin. Agreement between methods doesn't show that they're right.", "quantities": [{"quantity": "the relaxation volume with the Fermi level tied to the valence band's edge, in Å³", "methods_and_checks": ["Plane-wave PAW DFT, from supercells' stresses, with each method on its own lattice. Against measurements, and as a share of their mean size, HSE06 missed the volumes of 12 dopants in Si, Ge, GaAs and diamond by 20% on average, the pressure shifts of 16 levels in Si, Ge, GaAs and InP by 19%, and the traceless dipoles of 6 defects in Si and diamond by 26%, with every clear sign right. Most of those levels' shifts are largely the band's own. No other host was checked, and so no oxide or nitride."], "members": [{"member": "C on a site of O", "HSE06": 5.8, "DD-r²SCAN": 6.2, "r²SCAN": 6.0}, {"member": "a vacancy of O", "HSE06": -0.3, "DD-r²SCAN": 0.3, "r²SCAN": 0.2}], "agreement": {"margin": 0.7, "all methods": {"on_each_member's_sign": {"agree": 1, "disagree": 0, "too_close_to_tell": 1}, "on_each_pair's_order": {"agree": 1, "disagree": 0}}, "DD-r²SCAN against HSE06": {"on_each_member's_sign": {"agree": 1, "disagree": 0, "too_close_to_tell": 1}, "on_each_pair's_order": {"agree": 1, "disagree": 0}, "mean_difference": 0.5, "mean_absolute_difference_as_percent_of_the_mean_size": 16.4, "mean_absolute_difference_in_changes_between_members_as_percent_of_their_mean_size": 3.3}, "r²SCAN against HSE06": {"on_each_member's_sign": {"agree": 1, "disagree": 0, "too_close_to_tell": 1}, "on_each_pair's_order": {"agree": 1, "disagree": 0}, "mean_difference": 0.35, "mean_absolute_difference_as_percent_of_the_mean_size": 11.5, "mean_absolute_difference_in_changes_between_members_as_percent_of_their_mean_size": 4.9}}}]}